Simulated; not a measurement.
{"formula": "Sr2P3", "space_group": "P2_1/c", "property": "orbital make-up of the electronic states", "method": {"name": "r²SCAN+rVV10, with Löwdin's projections of the states", "program": "our DFT code", "known_error": "In our tests on 61 crystals, our DFT code and VASP agreed within 0.05 eV on a centre and 1 point on a share nine times in ten, but another choice of orbitals often changes a share by 10 to 60% of itself, and typically moves a centre by 0.1 eV, or by 0.3 for an early metal's d and 0.7 for a metal's p."}, "notes": ["Our DFT code projects the states on free atoms' orbitals, made orthogonal by Löwdin's method, and our own script averages over energy, so counts and shares are approximate.", "A shell's centre is the mean energy of the middle 80% of its filled states, over all its element's atoms, and its marks are the means around their 10% and 90% points. Its count includes its share of the bonds, so a formally empty shell has one too.", "Energies are from the valence-band top, and states are counted down to −17 eV. A shell may have gaps between its marks, so its centre is a mean and needn't be a level. Weight in a distant band can pull a mark far out, and the centre too.", "The shares of the highest filled and the lowest empty state are means over any states that are degenerate with them. Those within 0.3 eV can differ, since a flatter band nearby can outweigh that state.", "The rest of the states lies in shells that aren't named, such as most elements' outer s, or in no orbital, as between the atoms. Most metals' empty p shells aren't projected on, so their neighbours' counts and shares take in part of that weight.", "The empty d shell of Sr is projected on for the shares, and not for the counts.", "The d shell of Sr is wide enough to take in part of the neighbours' states, so its weight in the filled states can be too high.", "The remaining notes are on the crystal's structure and ground state.", "The gap in r²SCAN+rVV10 is typically 20 to 30% too narrow, by our tests."], "values": {"filled_shells": {"P 3p": {"electrons_per_atom": 4.1, "centre_eV": -2.47, "lower_mark_eV": -6.3, "upper_mark_eV": -0.4}}, "shares_within_0.3_eV_of_the_valence_band_top_percent": {"P 3p": 75, "Sr 4d": 19, "the rest": 6}, "shares_within_0.3_eV_of_the_conduction_band_bottom_percent": {"Sr 4d": 45, "P 3p": 35, "the rest": 20}, "shares_of_the_highest_filled_state_percent": {"P 3p": 79, "Sr 4d": 16, "the rest": 5}, "shares_of_the_lowest_empty_state_percent": {"Sr 4d": 39, "P 3p": 33, "the rest": 27}}, "structure": {"cell": {"a": 6.061, "b": 11.687, "c": 13.851, "beta": 90.63}, "sites": [["Sr", "4e", 0.0472, 0.0217, 0.2599], ["Sr", "4e", 0.2469, 0.6243, 0.5155], ["Sr", "4e", 0.2526, 0.1255, 0.4908], ["Sr", "4e", 0.4516, 0.7284, 0.267], ["P", "4e", 0.0226, 0.238, 0.6631], ["P", "4e", 0.1108, 0.2026, 0.818], ["P", "4e", 0.2303, 0.1386, 0.0784], ["P", "4e", 0.2657, 0.6077, 0.0868], ["P", "4e", 0.3806, 0.0549, 0.8258], ["P", "4e", 0.4741, 0.0142, 0.6733]], "relaxed_in": "r²SCAN+rVV10", "starting_structure": "a guess, made by putting other elements into another crystal's structure, and relaxing or resizing it with learned potentials"}, "ground_state": {"method": "r²SCAN+rVV10", "program": "our DFT code", "energy_above_hull_meV_per_atom": 28, "magnetic_order": "none"}, "run_times": {"this_property": ["Our DFT code, r²SCAN+rVV10 single point with density of states, 2 runs (40 atoms, 36 k-points, 180-point k-mesh for the density of states): 2.5 to 2.7 min each on 16 vCPUs (AMD EPYC).", "Of these, the runs added for the analysis of the shells (methods run: r²SCAN+rVV10) used 43 vCPU-minutes.", "Of these, the runs added for the analysis of the band edges (methods run: r²SCAN+rVV10) used 39 vCPU-minutes.", "A calculation may also rest on runs that weren't added for it."]}}